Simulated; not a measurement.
{"material": "amorphous Al₅₇Si₃₅Ti₈ oxide", "family": "silicate, aluminate and oxynitride glasses", "design": {"Al": 57, "Mg": 0, "Sr": 0, "La": 0, "Y": 0, "Sc": 0, "Ta": 0, "Ti": 8, "nitrogen": 0}, "nominal_atomic_percent": {"Al": 20.99, "Si": 12.89, "Ti": 2.95, "O": 63.17}, "method": "One small cell of this glass, which a learned potential quenched from the melt. r²SCAN in the DFT code relaxed the atoms without spin, in a cell whose volume the potential had set, and HSE06 was run on the result. A gap lies between a cell's highest filled and lowest empty levels at Γ, so tail and defect states count. The formation energy is from the elements' crystals and O₂ and N₂ molecules, with no correction. The quench is many orders of magnitude faster than any real melt's, and the glass has no hydrogen or pores, so a deposited film may be denser or lighter. This composition may crystallise or unmix when it is really melted.", "check_against_measurements": "None of these values has been checked against measurements.", "atoms_in_the_cell": {"Al": 18, "O": 53, "Si": 11, "Ti": 2}, "shows_crystalline_order": false, "formation_energy_ev_per_atom": -3.01, "r2scan_gap_ev": 3.634, "hse06_gap_ev": 5.041, "relaxation": {"converged": true, "steps": 6, "energy_change_ev": -0.115, "largest_force_left_ev_per_angstrom": 0.03}, "structure_from_the_learned_potential": {"cubic_cell_side_angstrom": 10.328, "positions_angstrom": {"Al": [[0.897, 8.327, 4.017], [2.253, 9.968, 7.465], [4.249, 5.856, 8.336], [8.44, 3.702, 3.48], [6.426, 4.088, 1.705], [9.025, 4.248, 0.351], [0.143, 1.039, 3.343], [10.194, 1.004, 0.43], [1.921, 4.733, 7.396], [3.503, 6.181, 5.154], [4.0, 3.442, 10.013], [6.54, 7.325, 1.857], [9.799, 9.657, 8.185], [7.911, 1.926, 6.71], [7.432, 6.839, 9.04], [1.298, 3.603, 9.852], [0.472, 9.078, 0.933], [2.648, 1.156, 1.521]], "O": [[3.511, 5.367, 6.759], [9.724, 9.847, 9.899], [5.927, 6.757, 7.895], [4.819, 2.139, 9.207], [1.764, 1.732, 2.974], [0.853, 7.877, 2.249], [3.458, 10.265, 8.639], [8.286, 0.323, 7.558], [7.447, 6.889, 5.816], [8.056, 5.099, 9.196], [4.412, 0.456, 0.749], [4.551, 3.82, 1.41], [7.644, 7.273, 3.188], [1.071, 8.656, 8.011], [1.051, 7.471, 0.028], [7.119, 3.017, 7.791], [1.208, 4.587, 5.756], [1.118, 3.201, 8.049], [6.115, 10.115, 9.111], [6.916, 1.621, 5.345], [5.338, 4.646, 9.176], [2.858, 4.519, 9.118], [0.685, 0.617, 7.59], [0.945, 6.041, 8.04], [2.849, 5.965, 1.381], [7.223, 7.239, 0.317], [3.227, 7.231, 8.777], [9.422, 2.356, 3.607], [8.249, 4.533, 1.913], [0.724, 5.446, 2.772], [6.253, 9.082, 6.681], [5.629, 5.78, 2.019], [8.852, 5.138, 4.48], [9.819, 7.402, 4.72], [9.837, 0.149, 1.943], [1.976, 7.056, 4.726], [0.777, 10.016, 4.324], [3.727, 5.149, 3.76], [8.194, 8.337, 8.295], [2.971, 9.999, 5.885], [4.835, 7.242, 5.418], [6.62, 3.238, 3.33], [1.541, 0.166, 0.584], [6.027, 0.705, 2.926], [2.503, 2.603, 0.395], [4.399, 1.953, 4.514], [3.456, 10.305, 2.869], [7.072, 3.279, 0.205], [1.787, 2.031, 5.753], [9.504, 2.464, 6.401], [9.992, 2.7, 0.009], [0.424, 5.038, 0.371], [5.391, 8.597, 2.033]], "Si": [[7.105, 9.571, 7.961], [5.966, 1.865, 4.095], [4.057, 5.231, 2.207], [4.689, 0.568, 9.414], [0.642, 2.129, 6.874], [6.053, 7.492, 6.384], [8.325, 6.727, 4.49], [1.619, 7.277, 8.78], [4.926, 10.084, 2.202], [6.816, 3.911, 9.045], [1.202, 6.266, 1.391]], "Ti": [[0.556, 5.644, 4.55], [2.807, 0.957, 4.617]]}}, "structure_relaxed_by_dft": {"cubic_cell_side_angstrom": 10.328, "positions_angstrom": {"Al": [[0.875, 8.317, 4.048], [2.281, 9.962, 7.444], [4.259, 5.86, 8.339], [8.432, 3.703, 3.468], [6.42, 4.098, 1.705], [9.025, 4.238, 0.358], [0.107, 1.01, 3.349], [10.186, 0.99, 0.444], [1.928, 4.728, 7.393], [3.483, 6.175, 5.16], [3.991, 3.426, 10.018], [6.553, 7.353, 1.85], [9.821, 9.659, 8.181], [7.906, 1.928, 6.712], [7.434, 6.835, 9.033], [1.311, 3.604, 9.877], [0.464, 9.062, 0.947], [2.632, 1.13, 1.542]], "O": [[3.51, 5.365, 6.773], [9.718, 9.841, 9.894], [5.922, 6.768, 7.891], [4.811, 2.133, 9.194], [1.722, 1.696, 2.981], [0.831, 7.85, 2.265], [3.495, 10.238, 8.615], [8.293, 0.308, 7.535], [7.417, 6.891, 5.8], [8.043, 5.098, 9.203], [4.428, 0.452, 0.736], [4.549, 3.83, 1.414], [7.671, 7.272, 3.169], [1.086, 8.646, 7.996], [1.043, 7.467, 0.021], [7.119, 3.011, 7.803], [1.27, 4.59, 5.717], [1.121, 3.212, 8.05], [6.148, 10.133, 9.097], [6.928, 1.638, 5.333], [5.343, 4.653, 9.186], [2.855, 4.522, 9.134], [0.709, 0.627, 7.61], [0.946, 6.043, 8.032], [2.859, 5.986, 1.368], [7.242, 7.287, 0.303], [3.235, 7.229, 8.787], [9.383, 2.339, 3.571], [8.239, 4.546, 1.908], [0.802, 5.393, 2.796], [6.242, 9.089, 6.683], [5.635, 5.802, 1.988], [8.839, 5.131, 4.487], [9.812, 7.367, 4.728], [9.812, 0.116, 1.939], [1.937, 7.04, 4.75], [0.735, 10.0, 4.338], [3.766, 5.18, 3.752], [8.203, 8.327, 8.28], [2.957, 10.006, 5.847], [4.798, 7.269, 5.429], [6.61, 3.264, 3.338], [1.533, 0.149, 0.587], [6.034, 0.741, 2.914], [2.506, 2.59, 0.408], [4.396, 1.971, 4.521], [3.47, 0.012, 2.87], [7.078, 3.277, 0.211], [1.774, 2.046, 5.749], [9.504, 2.458, 6.426], [10.002, 2.692, 0.012], [0.419, 5.036, 0.397], [5.407, 8.62, 2.046]], "Si": [[7.12, 9.557, 7.948], [5.957, 1.883, 4.094], [4.065, 5.252, 2.2], [4.708, 0.556, 9.409], [0.646, 2.131, 6.885], [6.03, 7.505, 6.374], [8.318, 6.718, 4.482], [1.628, 7.271, 8.781], [4.936, 10.106, 2.202], [6.808, 3.901, 9.057], [1.21, 6.268, 1.418]], "Ti": [[0.537, 5.628, 4.556], [2.796, 0.99, 4.607]]}}, "run_times": ["a learned potential's quench at 7 K/ps in LAMMPS, 4 melts to a run, 4 runs (399 to 402 atoms): 3,644 to 6,114 s each on 4 vCPUs (AMD EPYC).", "a learned potential's quench of 6 small cells in LAMMPS (79 atoms): 230 s on 4 vCPUs (AMD EPYC).", "r²SCAN relaxation, 6 runs (76 to 84 atoms): 15 to 84 s each on 16 vCPUs (AMD EPYC, Intel Xeon).", "r²SCAN single point, 6 runs (76 to 84 atoms): 7 to 9 s each on 16 vCPUs (AMD EPYC, Intel Xeon).", "HSE06 single point, 6 runs (76 to 84 atoms): 18 to 36 s each on 16 vCPUs (Intel Xeon)."]}